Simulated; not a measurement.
{"formula": "Ti2V3Ni", "space_group": "R-3m", "property": "Bader charges", "method": {"name": "r²SCAN, with Bader's analysis of the density", "program": "our DFT code", "known_error": "In our tests on over 100 crystals, our DFT code's and VASP's mean charges of an element differed by 0.01 e in the median, and by about 0.3 e at most, in perchlorates, where our DFT code's match a calculation with all the electrons."}, "notes": ["A Bader charge is not an oxidation state: in a salt it's usually smaller, and in an alloy it also counts how the atoms share the space.", "Our own script averages the atoms' charges, and gives any maximum of the density on a bond between two like atoms of a non-metal or metalloid to those atoms.", "Electrons between the atoms, as in an electride, count as an atom's unless the density has a maximum there."], "structure": {"cell": {"a": 4.856, "c": 12.407}, "sites": [["Ti", "6c", 0, 0, 0.3723], ["V", "9d", 0.5, 0, 0.5], ["Ni", "3a", 0, 0, 0]], "relaxed_in": "r²SCAN", "starting_structure": "a guess, made by putting other elements into a known structure and scaling its cell"}, "values": {"mean_charges_e": {"Ti": 1.17, "V": -0.22, "Ni": -1.68}, "mean_basin_volumes_Å3": {"Ti": 11.5, "V": 14.6, "Ni": 17.8}}, "ground_state": {"method": "r²SCAN", "program": "our DFT code", "energy_above_hull_meV_per_atom": 18, "magnetic_order": "none"}, "run_times": {"this_property": ["Our DFT code, r²SCAN single point with Bader charges (6 atoms, 10×10×10 k-mesh): 20 s on 4 vCPUs (AMD EPYC)."]}}